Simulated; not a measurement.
{"material": "Pnma PbBr₂(001) on F-43m InP(111)B", "family": "junctions of semiconductors and insulators", "design": {"substrate": "InP", "film": "PbBr2", "fit": 1}, "method": "One abrupt interface between two stoichiometric slabs in vacuum, at 0 K, with the film strained to the substrate. Indices are on the axes of each space group's standard setting. Each crystal was relaxed beforehand in r²SCAN+rVV10 in VASP. The learned potential PET-MAD ranked its faces and endings, and with D3 chose the arrangement, and but for magnetic metals and some other magnets set the film's thinning and inner displacements and each slab's far face, which DFT holds as they are. r²SCAN+rVV10 in our DFT code (PAW, 480 eV, dipole correction) relaxed up to 6 Å on each side of the interface, and the same atoms of each slab alone, for up to three pairs of endings. The values are those of the pair with the highest work of separation less the cost of its two cuts, which is the potential's less what the bare slabs gain in DFT. Band edges are those of the unstrained bulk crystals in HSE06, plus any spin–orbit shift, lined up by the atoms' potentials in each slab's middle, and followed to the interface along any field there. The spin–orbit shifts of PbBr₂ are HSE06's own, on that build. They're how far the whole zone's edges move, against the mean potential, when the coupling is turned on. The spin–orbit shifts of InP are from r²SCAN in VASP.", "check_against_measurements": {"summary": "The valence offsets were compared with published measurements on 103 pairs, whatever face was measured, and the conduction offsets on 40, many of them derived from measured gaps. They were 0.91 and 0.93 eV off (root mean square). Half of the valence offsets were within 0.38 eV, but 19 missed by over 1 eV, and the worst by 3.9 eV. Sorted afterwards, those with a face that is said to be made neutral by a partly filled plane, or with a warning of a field, did no better than predicting no change, and those with a gap of over 6 eV were about 1.2 eV off. The work and the dipole are unchecked. About a fifth of the library was added after this comparison: most of its magnets, ordered alloys and semimetals, every crystal of over 24 atoms, and those with Pr, Nd or a noble gas.", "properties": {"valence offset": {"bar": "missed, with a mean error in a change of 0.92 eV, against a bar of 0.35 and 1.76 for predicting no change", "least_change_taken_as_resolved": "0.95 eV"}, "conduction offset": {"bar": "missed, with a mean error in a change of 0.70 eV, against a bar of 0.35 and 1.42 for predicting no change", "least_change_taken_as_resolved": "0.95 eV"}}}, "known_limit": "Our DFT code often warns that a k-mesh, which is shifted off Γ, lacks the crystal's symmetry. For 107 bulk crystals with that warning, the HSE06 gaps were within 0.1 eV of VASP's. Its effect on the slabs is untested.", "warnings": ["Nothing tests how far the two crystals would react in time, or whether this interface could be grown. Other faces, endings or oxygen contents can give very different values."], "caution": "Some of these results are doubtful; see the notes after them.", "substrate": {"formula": "InP", "space_group": "F-43m", "lattice_lengths_A": [5.886, 5.886, 5.886], "face": "(111)B", "cells_in_the_ending": 4, "outer_planes_before_relaxing": "In, P₄ at 2.5 Å", "on_the_relaxed_bare_face": "each element's outermost atom lies at a depth of 0.0 Å for In and 1.0 Å for P", "hse06_gap_eV": 1.38, "r2scan_rvv10_gap_without_spin_orbit_coupling_eV": 1.06, "spin_orbit_coupling_included": true, "bare_ionisation_energy_eV": 5.09, "bare_electron_affinity_eV": 3.71}, "film": {"formula": "PbBr2", "space_group": "Pnma", "lattice_lengths_A": [8.011, 4.732, 9.574], "face": "(001)", "cells_in_the_ending": 1, "outer_planes_before_relaxing": "Br, PbBr at 0.7 Å, PbBr at 2.4 Å", "on_the_relaxed_bare_face": "each element's outermost atom lies at a depth of 0.0 Å for Br and 0.9 Å for Pb", "note": "The lattice lengths are the unstrained crystal's, and the bare levels the strained film's.", "hse06_gap_eV": 3.39, "r2scan_rvv10_gap_without_spin_orbit_coupling_eV": 3.55, "spin_orbit_coupling_included": true, "bare_ionisation_energy_eV": 6.9, "bare_electron_affinity_eV": 3.51}, "fit": "3 cells of PbBr₂(001) on 8 of InP(111)B, with [100] along [10-1], in 120.0 Å² and 184 atoms; the film is strained by +3.9% and +1.6% in the plane and −1.9% along its normal", "values": {"valence_offset_eV": -2.38, "conduction_offset_eV": -0.37, "work_of_separation_J_per_m2": 0.44, "shortest_distance_across_A": 2.59, "interface_dipole_eV": -0.57, "alignment": "staggered (type II), with the lower conduction edge in PbBr₂ and the higher valence edge in InP"}, "standard_errors": {}, "definitions": {"valence_offset_eV": "The film's valence edge less the substrate's.", "conduction_offset_eV": "The film's conduction edge less the substrate's.", "work_of_separation_J_per_m2": "The energy to part the interface into two relaxed slabs, with the film still strained.", "shortest_distance_across_A": "The shortest distance between an atom of the substrate and one of the film.", "interface_dipole_eV": "How far joining raises the film's levels against the substrate's, from where a common vacuum level puts them."}, "search": ["the learned potential PET-MAD, with D3's dispersion, relaxed 32 placings of 2 pairs of endings, and has a work of separation of 0.44 J/m² for this one", "InP(111)B is made neutral by a partly filled outer plane, and ends, before relaxing and in 4 cells of its face, in In, P₄ at 2.5 Å", "PbBr₂ ends, before relaxing and in one cell of its face, in Br, PbBr at 0.7 Å, PbBr at 2.4 Å"], "other_endings": ["in the same DFT with InP ending in P₃, In₄ at 0.8 Å, which ranks 0.24 J/m² behind: valence offset −1.24 eV, conduction offset +0.77 eV, dipole −0.71 eV and work of separation 0.30 J/m², with a bare ionisation energy of 6.36 eV for InP and Br–P nearest across (its joined cell's furthest atom, of Pb, moved 1.13 Å; less sure, for states deep in a bare slab's gap)"], "bonding": "shortest distance across 2.59 Å (Br–In, the film's atom first); contacts within 1.17 times their covalent radii and 0.7 Å of both atoms' shortest: Br–In 3.3 per nm² at 2.59–2.67 Å, Pb–P 2.5 per nm² at 2.92–2.94 Å, Pb–In 0.8 per nm² at 3.17 Å", "structure": {"cell_A": [[8.324, 0.0, 0.0], [0.0, 14.418, 0.0], [0.0, 0.0, 56.0]], "symbols": "In In In P P P P In In In In P P P P In In In In P P P P In In In In P P P P In In In In P P P P In In In In P P P P In In In In P P P P In In In In P P P P In In In In P P P P In In In In P P P P In In In In P P P P In In In In P P P P In In In In P P P P In In In In P P P P In Br Pb Br Br Pb Br Br Pb Br Br Pb Br Br Pb Br Br Pb Br Br Pb Br Br Pb Br Br Pb Br Br Pb Br Br Pb Br Br Pb Br Br Pb Br Br Pb Br Br Pb Br Br Pb Br Br Pb Br Br Pb Br Br Pb Br Br Pb Br Br Pb Br Br Pb Br Br Pb Br Br Pb Br", "substrate_atoms": 112, "positions_from_the_learned_potential_A": [[2.25, 5.92, 7.55], [4.17, 2.57, 7.55], [6.1, 5.92, 7.55], [6.51, 3.46, 7.67], [0.01, 0.29, 7.67], [1.84, 3.46, 7.66], [0.01, 7.2, 7.74], [0.01, 0.02, 10.26], [6.27, 3.59, 10.26], [4.17, 14.42, 10.35], [2.07, 3.6, 10.25], [0.01, 4.8, 11.14], [2.08, 1.21, 11.14], [4.17, 4.81, 11.12], [6.26, 1.2, 11.14], [2.08, 1.2, 13.68], [0.0, 4.81, 13.68], [6.24, 1.2, 13.68], [4.16, 4.81, 13.68], [2.08, 6.01, 14.53], [4.16, 2.4, 14.53], [6.24, 6.01, 14.53], [0.0, 2.4, 14.53], [4.16, 2.4, 17.08], [2.08, 6.01, 17.08], [0.0, 2.4, 17.08], [6.24, 6.01, 17.08], [0.0, 0.0, 17.93], [6.24, 3.6, 17.93], [4.16, 0.0, 17.93], [2.08, 3.6, 17.93], [6.24, 3.6, 20.48], [0.0, 0.0, 20.48], [2.08, 3.6, 20.48], [4.16, 0.0, 20.48], [2.08, 1.2, 21.33], [0.0, 4.81, 21.33], [6.24, 1.2, 21.33], [4.16, 4.81, 21.33], [0.0, 4.81, 23.88], [2.08, 1.2, 23.88], [4.16, 4.81, 23.88], [6.24, 1.2, 23.88], [4.18, 2.4, 24.8], [2.08, 6.0, 24.65], [8.3, 2.39, 24.74], [6.25, 6.02, 24.87], [2.09, 6.09, 27.16], [4.35, 2.33, 27.4], [6.24, 5.96, 27.54], [8.12, 2.29, 27.31], [6.28, 3.59, 28.54], [8.17, 14.28, 28.16], [2.05, 3.54, 27.82], [4.31, 14.33, 28.27], [1.62, 3.52, 30.2], [6.41, 13.13, 7.55], [0.01, 9.78, 7.55], [1.94, 13.12, 7.55], [2.34, 10.66, 7.67], [4.18, 7.5, 7.67], [6.01, 10.67, 7.66], [4.18, 14.41, 7.74], [4.17, 7.23, 10.26], [2.1, 10.8, 10.26], [0.01, 7.21, 10.35], [6.23, 10.8, 10.25], [4.17, 12.01, 11.14], [6.24, 8.41, 11.14], [0.01, 12.01, 11.12], [2.1, 8.41, 11.14], [6.24, 8.41, 13.68], [4.16, 12.01, 13.68], [2.08, 8.41, 13.68], [0.0, 12.01, 13.68], [6.24, 13.22, 14.53], [0.0, 9.61, 14.53], [2.08, 13.22, 14.53], [4.16, 9.61, 14.53], [0.0, 9.61, 17.08], [6.24, 13.22, 17.08], [4.16, 9.61, 17.08], [2.08, 13.22, 17.08], [4.16, 7.21, 17.93], [2.08, 10.81, 17.93], [0.0, 7.21, 17.93], [6.24, 10.81, 17.93], [2.08, 10.81, 20.48], [4.16, 7.21, 20.48], [6.24, 10.81, 20.48], [0.0, 7.21, 20.48], [6.24, 8.41, 21.33], [4.16, 12.01, 21.33], [2.08, 8.41, 21.33], [0.0, 12.01, 21.33], [4.16, 12.01, 23.88], [6.24, 8.41, 23.88], [0.0, 12.01, 23.88], [2.08, 8.41, 23.88], [8.31, 9.62, 24.66], [6.24, 13.22, 24.51], [4.18, 9.61, 24.65], [2.09, 13.2, 24.84], [6.2, 13.18, 26.96], [8.27, 9.75, 27.19], [2.1, 13.25, 27.5], [4.25, 9.66, 27.17], [2.14, 10.7, 28.12], [4.07, 7.3, 28.21], [6.23, 10.92, 28.17], [0.12, 7.38, 28.18], [2.05, 8.56, 29.55], [3.89, 5.92, 48.45], [2.09, 3.52, 47.55], [6.84, 3.52, 47.8], [0.87, 5.92, 46.19], [5.93, 5.93, 46.29], [3.77, 3.52, 45.31], [8.1, 3.52, 43.71], [1.82, 5.93, 43.01], [5.24, 5.93, 42.9], [2.87, 3.52, 41.48], [6.31, 3.52, 41.37], [0.03, 5.93, 40.67], [4.18, 5.93, 39.01], [2.13, 3.52, 38.33], [7.03, 3.52, 38.21], [1.08, 5.93, 36.79], [5.97, 5.93, 36.67], [3.91, 3.57, 35.94], [8.32, 3.62, 34.37], [1.95, 5.82, 33.96], [5.4, 5.97, 33.47], [3.31, 3.49, 32.13], [6.45, 3.46, 32.05], [0.34, 5.59, 31.26], [3.89, 10.73, 48.45], [2.09, 8.33, 47.55], [6.84, 8.33, 47.8], [0.87, 10.73, 46.19], [5.93, 10.74, 46.29], [3.77, 8.33, 45.31], [8.1, 8.33, 43.71], [1.82, 10.73, 43.01], [5.24, 10.73, 42.9], [2.87, 8.33, 41.48], [6.31, 8.32, 41.37], [0.03, 10.73, 40.67], [4.18, 10.74, 39.01], [2.13, 8.33, 38.33], [7.03, 8.33, 38.21], [1.08, 10.73, 36.79], [5.97, 10.73, 36.67], [3.92, 8.26, 35.97], [8.3, 8.16, 34.22], [1.89, 10.96, 33.53], [5.42, 10.7, 33.52], [3.02, 8.3, 31.99], [6.4, 8.54, 32.08], [0.12, 10.53, 31.25], [3.89, 1.12, 48.45], [2.09, 13.14, 47.55], [6.84, 13.14, 47.8], [0.87, 1.12, 46.19], [5.93, 1.12, 46.29], [3.77, 13.14, 45.31], [8.1, 13.13, 43.71], [1.82, 1.12, 43.01], [5.24, 1.12, 42.9], [2.87, 13.13, 41.48], [6.31, 13.13, 41.37], [0.03, 1.12, 40.67], [4.18, 1.13, 39.01], [2.13, 13.14, 38.33], [7.03, 13.13, 38.21], [1.08, 1.12, 36.79], [5.97, 1.12, 36.67], [3.89, 13.19, 35.88], [0.09, 13.18, 34.14], [2.29, 0.64, 33.8], [5.54, 1.05, 33.47], [3.0, 13.06, 31.84], [6.29, 13.14, 30.1], [0.37, 1.49, 31.32]], "relaxed_positions_A": [[2.25, 5.92, 7.55], [4.17, 2.57, 7.55], [6.1, 5.92, 7.55], [6.51, 3.46, 7.67], [0.01, 0.29, 7.67], [1.84, 3.46, 7.66], [0.01, 7.2, 7.74], [0.01, 0.02, 10.26], [6.27, 3.59, 10.26], [4.17, 14.42, 10.35], [2.07, 3.6, 10.25], [0.01, 4.8, 11.14], [2.08, 1.21, 11.14], [4.17, 4.81, 11.12], [6.26, 1.2, 11.14], [2.08, 1.2, 13.68], [0.0, 4.81, 13.68], [6.24, 1.2, 13.68], [4.16, 4.81, 13.68], [2.08, 6.01, 14.53], [4.16, 2.4, 14.53], [6.24, 6.01, 14.53], [0.0, 2.4, 14.53], [4.16, 2.4, 17.08], [2.08, 6.01, 17.08], [0.0, 2.4, 17.08], [6.24, 6.01, 17.08], [0.0, 0.0, 17.93], [6.24, 3.6, 17.93], [4.16, 0.0, 17.93], [2.08, 3.6, 17.93], [6.24, 3.6, 20.48], [0.0, 0.0, 20.48], [2.08, 3.6, 20.48], [4.16, 0.0, 20.48], [2.08, 1.2, 21.33], [0.0, 4.81, 21.33], [6.24, 1.2, 21.33], [4.16, 4.81, 21.33], [0.0, 4.81, 23.88], [2.08, 1.2, 23.88], [4.16, 4.81, 23.88], [6.24, 1.2, 23.88], [4.18, 2.4, 24.81], [2.08, 6.01, 24.66], [8.3, 2.39, 24.75], [6.25, 6.02, 24.89], [2.09, 6.1, 27.17], [4.37, 2.32, 27.42], [6.25, 5.97, 27.55], [8.12, 2.28, 27.31], [6.29, 3.61, 28.57], [8.16, 14.27, 28.19], [2.06, 3.54, 27.8], [4.32, 14.34, 28.31], [1.6, 3.51, 30.18], [6.41, 13.13, 7.55], [0.01, 9.78, 7.55], [1.94, 13.12, 7.55], [2.34, 10.66, 7.67], [4.18, 7.5, 7.67], [6.01, 10.67, 7.66], [4.18, 14.41, 7.74], [4.17, 7.23, 10.26], [2.1, 10.8, 10.26], [0.01, 7.21, 10.35], [6.23, 10.8, 10.25], [4.17, 12.01, 11.14], [6.24, 8.41, 11.14], [0.01, 12.01, 11.12], [2.1, 8.41, 11.14], [6.24, 8.41, 13.68], [4.16, 12.01, 13.68], [2.08, 8.41, 13.68], [0.0, 12.01, 13.68], [6.24, 13.22, 14.53], [0.0, 9.61, 14.53], [2.08, 13.22, 14.53], [4.16, 9.61, 14.53], [0.0, 9.61, 17.08], [6.24, 13.22, 17.08], [4.16, 9.61, 17.08], [2.08, 13.22, 17.08], [4.16, 7.21, 17.93], [2.08, 10.81, 17.93], [0.0, 7.21, 17.93], [6.24, 10.81, 17.93], [2.08, 10.81, 20.48], [4.16, 7.21, 20.48], [6.24, 10.81, 20.48], [0.0, 7.21, 20.48], [6.24, 8.41, 21.33], [4.16, 12.01, 21.33], [2.08, 8.41, 21.33], [0.0, 12.01, 21.33], [4.16, 12.01, 23.88], [6.24, 8.41, 23.88], [0.0, 12.01, 23.88], [2.08, 8.41, 23.88], [8.31, 9.62, 24.67], [6.24, 13.21, 24.52], [4.18, 9.61, 24.67], [2.09, 13.21, 24.85], [6.19, 13.16, 26.97], [8.27, 9.77, 27.19], [2.1, 13.27, 27.51], [4.25, 9.65, 27.19], [2.14, 10.72, 28.13], [4.07, 7.3, 28.27], [6.22, 10.92, 28.23], [0.11, 7.39, 28.19], [2.05, 8.57, 29.55], [3.94, 5.93, 48.39], [2.13, 3.53, 47.48], [6.89, 3.53, 47.74], [0.91, 5.93, 46.13], [5.98, 5.94, 46.22], [3.81, 3.53, 45.25], [8.14, 3.53, 43.65], [1.86, 5.93, 42.95], [5.28, 5.93, 42.83], [2.91, 3.53, 41.42], [6.35, 3.52, 41.3], [0.07, 5.93, 40.61], [4.22, 5.94, 38.95], [2.18, 3.53, 38.26], [7.07, 3.53, 38.14], [1.12, 5.93, 36.72], [6.01, 5.93, 36.61], [3.95, 3.56, 35.91], [8.29, 3.64, 34.34], [1.9, 5.83, 33.87], [5.41, 5.98, 33.44], [3.3, 3.49, 32.13], [6.41, 3.46, 31.95], [0.32, 5.6, 31.23], [3.94, 10.74, 48.39], [2.13, 8.34, 47.48], [6.89, 8.34, 47.74], [0.91, 10.73, 46.13], [5.98, 10.74, 46.22], [3.81, 8.33, 45.25], [8.14, 8.33, 43.65], [1.86, 10.74, 42.95], [5.28, 10.74, 42.83], [2.91, 8.33, 41.42], [6.35, 8.33, 41.3], [0.07, 10.74, 40.61], [4.22, 10.75, 38.95], [2.18, 8.34, 38.26], [7.07, 8.33, 38.14], [1.12, 10.74, 36.72], [6.01, 10.74, 36.61], [3.95, 8.29, 35.94], [8.26, 8.16, 34.2], [1.92, 10.96, 33.51], [5.44, 10.72, 33.5], [3.03, 8.32, 32.02], [6.39, 8.54, 32.01], [0.13, 10.55, 31.26], [3.94, 1.12, 48.39], [2.13, 13.14, 47.48], [6.89, 13.14, 47.74], [0.91, 1.12, 46.13], [5.98, 1.13, 46.22], [3.81, 13.14, 45.25], [8.14, 13.14, 43.65], [1.86, 1.13, 42.95], [5.28, 1.13, 42.83], [2.91, 13.14, 41.42], [6.35, 13.13, 41.3], [0.07, 1.13, 40.61], [4.22, 1.13, 38.95], [2.18, 13.14, 38.26], [7.07, 13.14, 38.14], [1.12, 1.13, 36.72], [6.01, 1.13, 36.61], [3.93, 13.17, 35.85], [0.11, 13.18, 34.13], [2.3, 0.65, 33.73], [5.54, 1.04, 33.45], [3.01, 13.05, 31.79], [6.29, 13.15, 30.14], [0.37, 1.48, 31.32]], "largest_force_eV_per_A": 0.033}, "notes_on_the_results": {"warnings": ["InP's bare levels, and so the dipole, are those of its partly filled plane, and may be far from a real surface's. So may the line-up, where the crystals hardly bond.", "The joined cell has rearranged, moving an atom of In in InP by 4.9 Å and an atom of Pb in PbBr₂ by 1.8 Å, and another search could end elsewhere.", "Alone, the slab of InP has rearranged, moving an atom of In by 2.7 Å. Its bare levels are that slab's, and the work is measured against it.", "The comparison with measurements had no search of the whole zone, and took every spin–orbit shift from r²SCAN, so it doesn't test how the edges of PbBr₂ are found here."]}, "run_times": ["structure search with the learned potential PET-MAD and D3 (184 atoms): 553 s on 16 vCPUs (AMD EPYC).", "r²SCAN+rVV10 potentials and edges of a bulk crystal in our DFT code, 2 runs (2 to 12 atoms): 5 to 13 s each on 16 vCPUs (AMD EPYC, Intel Xeon).", "HSE06 band edges of a bulk crystal in our DFT code, 2 runs (2 to 12 atoms): 11 to 19 s each on 16 vCPUs (AMD EPYC, Intel Xeon).", "r²SCAN+rVV10 relaxation of a slab in our DFT code, 5 runs (72 to 184 atoms): 37 to 629 s each on 16 vCPUs (AMD EPYC).", "r²SCAN+rVV10 single point of a slab in our DFT code, 2 runs (184 atoms): 115 to 129 s each on 60 vCPUs (AMD EPYC).", "r²SCAN+rVV10 single point of a slab in our DFT code, 3 runs (72 to 112 atoms): 35 to 152 s each on 16 vCPUs (AMD EPYC).", "HSE06 band edges of InP, at listed points and over the zone, in our DFT code (2 atoms): 7 s on 16 vCPUs (AMD EPYC).", "HSE06 band edges of PbBr₂, at listed points and over the zone, in our DFT code (12 atoms): 16 s on 16 vCPUs (AMD EPYC).", "HSE06 band edges of PbBr₂ over the zone, without and with spin–orbit coupling, each started from r²SCAN, in our DFT code (12 atoms): 86 s on 16 vCPUs (Intel Xeon)."]}